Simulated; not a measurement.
{"property": "nucleation of a metal on a surface: a small cluster, flat against heaped", "metal": "Bi", "atoms": 2, "substrate": "monolayer MoTe₂", "series": ["Bi clusters on monolayer MoTe₂, by the number of atoms", "Clusters of 2 atoms on monolayer MoTe₂, by the metal", "Clusters of 2 Bi atoms, by the substrate"], "slab": "It's one free-standing layer. Its cell has 48 atoms.", "method": "Plane-wave PAW DFT, with a dipole correction, a 2×2 k-mesh and 0.03 eV of Gaussian smearing, from which the energies are extrapolated to none. r²SCAN+rVV10 (cutoff 450 eV) chose the structures. PBEsol (420 eV) and rev-vdW-DF2 (420 eV) relaxed those again wherever they give a value, with no wider search. Each of these has its own lattice constant. HSE06+D3(BJ) (420 eV) gives single points on r²SCAN+rVV10's structures. In the DFT code each final energy had a search for lower electronic states with collinear spins, which doesn't try every magnetic order. There is no spin–orbit, zero-point or thermal term, and no vibrations were calculated. The free atom is in each method's lowest state, which needn't be the real atom's.", "search": "The learned potentials PET-MAD-S v1.6.0 and PET-OMat-S v1.0.0 (with D3) and a third one relaxed 350 random, grown and altered starts, and any that split or came within 4.3 Å of its periodic image was dropped. r²SCAN+rVV10 at 450 eV on a 1×1 k-mesh shifted off Γ began to relax 11 of their low structures, and went on with 6, of which 4 had the full settings. A potential also chose some of the relaxations' steps, but every structure here ends on DFT's own forces (at most 0.06 eV/Å, or 0.08 in the other relaxed methods).", "definitions": "A cluster is heaped if an atom sits on top of others, or stands over 1.2 Å above one and clearly further from the slab, so an upright one counts. Any other is called flat, and can be tilted, puckered or even three-dimensional. Either may be a saddle. One under which a bond of the slab has parted counts apart, as reacted. Reactions, alloying and defects weren't searched for. But for their difference, the energies are of the lower of flat and heaped, and a positive binding is a gain.", "known_errors": "This method missed our own marks against measurements. In r²SCAN+rVV10, dimers' binding on metals had a median error of 47% (0.09 eV; always guessing the measured median gives 34%), too strong in 6 of 14, with the right sign in 10 of 11 changes over 0.1 eV. Lone atoms' binding, nearly all on metals, had a median error of 26% (0.53 eV; always guessing the measured median gives 15%), too strong in 21 of 26, with the right sign in 48 of 62 changes over 0.1 eV. Whether the flat cluster of six is the lower gave the observed wetting in 50 of 59 pairs, and wrongly said 'wets' in 9 and 'does not wet' in 0, while guessing that metals alone are wetted gets 50. No nitride, silica or passivated face was among these. A search of twice the effort from another seed, on 25 random pairs of this sort, ended over 0.1 eV lower for 8 of 129 structures and as much higher for 1 (by at most 1.2 eV, or 11% of that one's binding against free atoms). It found 6 forms that the first hadn't, and missed 3. With a denser mesh (and a metal one layer thicker) or a wider sheet, the binding per atom of 12 clusters of four against free atoms moved by at most 0.09 eV (2%). Heaped less flat moved by at most 0.11 eV (10% of its mean size), but for one case whose new search missed the lowest heap, by 2.0 eV.", "energies_eV": {"heaped less flat, for the whole cluster (positive if flat is lower)": {"r²SCAN+rVV10": 0.1, "PBEsol": 0.1, "rev-vdW-DF2": 0.1, "HSE06+D3(BJ)": 0.22}, "binding per atom, against lone adatoms": {"r²SCAN+rVV10": 0.97, "PBEsol": 1.24, "rev-vdW-DF2": 1.23, "HSE06+D3(BJ)": 0.96}, "binding of the last atom, against a lone adatom": {"r²SCAN+rVV10": 1.94, "PBEsol": 2.48, "rev-vdW-DF2": 2.47, "HSE06+D3(BJ)": 1.93}, "binding per atom, against free atoms": {"r²SCAN+rVV10": 1.34, "PBEsol": 1.7, "rev-vdW-DF2": 1.7, "HSE06+D3(BJ)": 1.64}}, "agreement_on_the_sign": {"heaped less flat, for the whole cluster (positive if flat is lower)": "all 4 methods agree", "binding per atom, against lone adatoms": "all 4 methods agree"}, "structures_in_r²SCAN+rVV10": {"surface_cell_ang": [[14.16, 0.0], [7.08, 12.26]], "flat": {"shape": "a line", "raised_atoms": 0, "distances_between_neighbours_ang": [2.68], "each_atom's_nearest_in_the_slab_ang": ["Te 3.78", "Te 3.66"], "heights_over_the_clean_slab's_highest_atom_but_H_ang": [3.34, 3.6], "largest_move_of_a_slab_atom_but_H_ang": 0.03, "bader_charge_e": 0.06, "atoms'_Hirshfeld_moments_muB": [-0.7, 0.7], "moment_of_the_cell_muB": 0.0, "highest_filled_and_lowest_empty_level_on_the_mesh_from_the_vacuum_eV": [-5.05, -3.8], "binding_within_the_cluster_lifted_off_and_frozen_eV": 2.24, "binding_of_that_frozen_cluster_to_the_slab_eV": 0.45, "distance_to_its_periodic_image_ang": 11.9, "atoms_from_its_middle_ang": ["Bi -1.14 -0.70 -0.13", "Bi 1.14 0.70 0.13"], "nearest_slab_atoms_ang": ["Te 1.72 0.94 -3.48", "Te -1.85 0.95 -3.46", "Te -0.06 -2.15 -3.46"]}, "heaped": {"shape": "a line", "raised_atoms": 1, "distances_between_neighbours_ang": [2.67], "each_atom's_nearest_in_the_slab_ang": ["Te 4.88", "Te 3.66"], "heights_over_the_clean_slab's_highest_atom_but_H_ang": [4.79, 3.35], "largest_move_of_a_slab_atom_but_H_ang": 0.02, "bader_charge_e": 0.03, "atoms'_Hirshfeld_moments_muB": [0.8, -0.7], "moment_of_the_cell_muB": 0.0, "highest_filled_and_lowest_empty_level_on_the_mesh_from_the_vacuum_eV": [-5.15, -3.81], "binding_within_the_cluster_lifted_off_and_frozen_eV": 2.24, "binding_of_that_frozen_cluster_to_the_slab_eV": 0.35, "distance_to_its_periodic_image_ang": 12.2, "atoms_from_its_middle_ang": ["Bi 1.02 0.47 0.72", "Bi -1.02 -0.47 -0.72"], "nearest_slab_atoms_ang": ["Te 0.26 0.16 -4.09", "Te -3.29 0.16 -4.07"]}}, "states_in_HSE06+D3(BJ)": {"flat": {"moment_of_the_cell_muB": 0.0, "highest_filled_and_lowest_empty_level_on_the_mesh_from_the_vacuum_eV": [-5.15, -3.6]}, "heaped": {"moment_of_the_cell_muB": 0.0, "highest_filled_and_lowest_empty_level_on_the_mesh_from_the_vacuum_eV": [-5.3, -3.62]}, "clean slab": {"band_edges_from_the_vacuum_on_a_3x3_mesh_through_Gamma_eV": [-5.21, -3.7]}, "D3's_part_of_heaped_less_flat_which_can_jump_with_coordination_eV": 0.21}, "lone_adatom": {"binding_against_the_free_atom_eV": {"r²SCAN+rVV10": 0.37, "PBEsol": 0.46, "rev-vdW-DF2": 0.46, "HSE06+D3(BJ)": 0.67}, "in_r²SCAN+rVV10": {"each_atom's_nearest_in_the_slab_ang": ["Te 3.54"], "heights_over_the_clean_slab's_highest_atom_but_H_ang": [2.91], "largest_move_of_a_slab_atom_but_H_ang": 0.02, "bader_charge_e": 0.08, "atoms'_Hirshfeld_moments_muB": [2.4], "moment_of_the_cell_muB": 3.0, "highest_filled_and_lowest_empty_level_on_the_mesh_from_the_vacuum_eV": [-4.84, -3.79]}}, "free_atom's_unpaired_electrons": {"r²SCAN+rVV10": 3.0, "PBEsol": 3.0, "rev-vdW-DF2": 3.0, "HSE06+D3(BJ)": 3.0}, "clean_slab_in_r²SCAN+rVV10": {"band_edges_from_the_vacuum_on_a_3x3_mesh_through_Gamma_eV": [-5.07, -3.9]}, "run_times": ["relaxations with a learned potential, and not DFT, 5 runs (49 to 50 atoms): 1 to 6 s each on one shared H100.", "search for a cluster's structures on the learned potential PET-MAD-S v1.6.0, 2 runs (49 to 50 atoms): 50 to 182 s each on 8 vCPUs (AMD EPYC).", "search for a cluster's structures on the learned potential PET-OMat-S v1.0.0, 2 runs (49 to 50 atoms): 40 to 86 s each on 8 vCPUs (Intel Xeon).", "r²SCAN+rVV10 points of a first look at a cluster, in the DFT code, 6 runs (49 to 50 atoms): 15 to 20 s each on one H100.", "r²SCAN+rVV10 points of a first look at a cluster (first steps chosen on PET-MAD-S v1.6.0, corrected to them), in the DFT code, 6 runs (49 to 50 atoms): 21 to 38 s each on one H100.", "r²SCAN+rVV10 points of a first look at a cluster (first steps chosen on PET-OMat-S v1.0.0, corrected to them), in the DFT code, 4 runs (50 atoms): 17 to 21 s each on one H100.", "r²SCAN+rVV10 points that relax a cluster (first steps chosen on PET-MAD-S v1.6.0, corrected to them), in the DFT code, 4 runs (49 to 50 atoms): 15 to 21 s each on one H100.", "r²SCAN+rVV10 points that relax a cluster, with the search for lower states (first steps chosen on PET-MAD-S v1.6.0, corrected to them), in the DFT code, 3 runs (49 to 50 atoms): 31 to 53 s each on one H100.", "r²SCAN+rVV10 points that relax a cluster, with the search for lower states (first steps chosen on PET-OMat-S v1.0.0, corrected to them), in the DFT code, 2 runs (50 atoms): 30 to 34 s each on one H100.", "PBEsol points that relax a cluster, with the search for lower states (first steps chosen on PET-MAD-S v1.6.0, corrected to them), in the DFT code, 2 runs (49 to 50 atoms): 23 to 29 s each on one H100.", "rev-vdW-DF2 points that relax a cluster, with the search for lower states (first steps chosen on PET-MAD-S v1.6.0, corrected to them), in the DFT code, 2 runs (49 to 50 atoms): 24 to 26 s each on one H100.", "HSE06+D3(BJ) single point of a cluster on its slab, with the search for lower states, in the DFT code, 3 runs (49 to 50 atoms): 49 to 92 s each on one H100.", "r²SCAN+rVV10 single points of a cluster lifted off its slab, with the search for lower states, in the DFT code, 2 runs (2 atoms): 10 to 12 s each on one H100.", "PBEsol points that relax a cluster, with the search for lower states (first steps chosen on PET-OMat-S v1.0.0, corrected to them), in the DFT code (50 atoms): 33 s on one H100.", "rev-vdW-DF2 points that relax a cluster, with the search for lower states (first steps chosen on PET-OMat-S v1.0.0, corrected to them), in the DFT code (50 atoms): 25 s on one H100.", "r²SCAN+rVV10 scan of a sheet's lattice constant in the DFT code (3 atoms): 17 s on 8 vCPUs (AMD EPYC).", "r²SCAN+rVV10 relaxation of a clean slab (48 atoms): 267 s on 16 vCPUs (AMD EPYC).", "test of whether clusters break a slab's bonds, on the learned potential PET-MAD-S v1.6.0 (52 atoms): 47 s on 4 vCPUs (Intel Xeon).", "test of whether clusters break a slab's bonds, on the learned potential PET-OMat-S v1.0.0 (52 atoms): 82 s on 4 vCPUs (AMD EPYC).", "drawing of a cluster's random starts, 14 runs (49 to 54 atoms): 2 to 4 s each on 4 vCPUs (AMD EPYC, Intel Xeon).", "r²SCAN+rVV10 points that relax a cluster, in the DFT code (49 atoms): 11 s on one H100.", "PBEsol scan of a sheet's lattice constant in the DFT code (3 atoms): 17 s on 8 vCPUs (AMD EPYC).", "PBEsol relaxation of a clean slab, 2 runs (48 atoms): 13 to 83 s each on 16 vCPUs (AMD EPYC).", "rev-vdW-DF2 scan of a sheet's lattice constant in the DFT code (3 atoms): 22 s on 8 vCPUs (AMD EPYC).", "rev-vdW-DF2 relaxation of a clean slab, 2 runs (48 atoms): 18 to 296 s each on 16 vCPUs (AMD EPYC, Intel Xeon).", "r²SCAN+rVV10 single point of a clean slab, with the search for lower states, in the DFT code (48 atoms): 233 s on 16 vCPUs (AMD EPYC).", "r²SCAN+rVV10 states of a free atom in the DFT code (1 atoms): 44 s on 8 vCPUs (AMD EPYC).", "r²SCAN+rVV10 single point of a clean slab, for its band edges, in the DFT code (48 atoms): 7 s on one H200.", "PBEsol single point of a clean slab, with the search for lower states, in the DFT code (48 atoms): 52 s on 16 vCPUs (AMD EPYC).", "PBEsol states of a free atom in the DFT code (1 atoms): 13 s on 8 vCPUs (AMD EPYC).", "rev-vdW-DF2 single point of a clean slab, with the search for lower states, in the DFT code (48 atoms): 66 s on 16 vCPUs (AMD EPYC).", "rev-vdW-DF2 states of a free atom in the DFT code (1 atoms): 22 s on 8 vCPUs (AMD EPYC).", "HSE06+D3(BJ) single point of a clean slab, with the search for lower states, in the DFT code (48 atoms): 43 s on one H200.", "HSE06+D3(BJ) states of a free atom in the DFT code (1 atoms): 27 s on 8 vCPUs (AMD EPYC).", "HSE06+D3(BJ) single point of a clean slab, for its band edges, in the DFT code (48 atoms): 14 s on one H200."]}